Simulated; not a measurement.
{"property": "wetting of a surface by a metal: the energies of its first pseudomorphic layers", "metal": "Al", "substrate": "Nb(110)", "series": ["Whole layers on Nb(110), by the metal", "Whole layers of Al, by the substrate"], "slab": "The slab was cut from the bulk crystal, and its lowest 2 atoms are held. Its cell has 8 atoms.", "method": "Plane-wave PAW DFT, with a dipole correction, a 17×15 k-mesh and 0.15 eV of Gaussian smearing, from which the energies are extrapolated to none. r²SCAN+rVV10 (cutoff 450 eV) chose the structures. PBEsol (420 eV), rev-vdW-DF2 (420 eV) and RPBE (420 eV) relaxed those again wherever they give a value, with no wider search. Each of these has its own lattice constant. In the DFT code each final energy had a search for lower electronic states with collinear spins, which doesn't try every magnetic order. There is no spin–orbit, zero-point or thermal term, and no vibrations were calculated. The free atom is in each method's lowest state, which needn't be the real atom's.", "search": "Each layer has one atom in the face's smallest cell. It was relaxed from each deep hollow of the best stack so far. The stacks of two and three were also built whole on the clean slab, with each layer in either of its two deepest places, and relaxed. Each method then relaxed the best again from a shifted start with no symmetry, while the other places may be saddles. The buried layer began as the first, with its atom and the substrate's top one swapped. The face's smallest cell allows nothing with a longer period, such as a slightly denser or looser layer, a dislocation, a ripple, or an alloy or antiferromagnetic order within a layer, any of which could lie lower. The clean face is unreconstructed too, which favours wetting where the real one reconstructs.", "definitions": "A layer's energy is the best stack's with it less the best without it, for each atom, over the unstrained bulk metal. If the first is negative, a whole layer is lower than large islands on this bare surface, so the metal wets it in equilibrium. If it's positive, this pseudomorphic layer alone doesn't wet.", "known_errors": "This method missed our own mark against measurements. In r²SCAN+rVV10 the first layer's sign gave the observed growth in 29 of 35 pairs, and wrongly said 'wets' in 1 and 'does not wet' in 5, while guessing that metals alone are wetted gets 29. Most of the latter misses are cobalt's. Real growth needn't be in equilibrium, and no nitride or carbide was among those pairs. On twelve of their own faces, metals' layers, which should be zero, were within 0.04 eV of it (about 1% of their cohesive energies). The smallest cell can hold a layer that isn't stable. ", "layers'_energies_over_the_bulk_metal_eV": {"layer 1": {"r²SCAN+rVV10": -0.75, "PBEsol": -0.71, "rev-vdW-DF2": -0.72, "RPBE": -0.64}, "layer 2": {"r²SCAN+rVV10": -0.05, "PBEsol": -0.05, "rev-vdW-DF2": -0.08, "RPBE": -0.08}, "layer 3": {"r²SCAN+rVV10": 0.06, "PBEsol": 0.04, "rev-vdW-DF2": 0.03, "RPBE": 0.04}}, "agreement_on_the_sign": {"layer 1": "all 4 methods agree", "layer 2": "all 4 methods agree", "layer 3": "too close to tell, as a value is within 0.04 eV of zero"}, "first_layer's_change_of_the_surface_energy_J_per_m2": {"r²SCAN+rVV10": -1.57, "PBEsol": -1.51, "rev-vdW-DF2": -1.5, "RPBE": -1.32}, "first_layer's_binding_against_free_atoms_eV": {"r²SCAN+rVV10": 4.49, "PBEsol": 4.52, "rev-vdW-DF2": 4.07, "RPBE": 3.8}, "first_layer_buried_under_the_substrate's_top_layer_over_lying_on_it_eV": {"r²SCAN+rVV10": 0.53, "PBEsol": 0.55, "rev-vdW-DF2": 0.56, "RPBE": 0.47}, "free_atom's_unpaired_electrons": {"r²SCAN+rVV10": 1.0, "PBEsol": 1.0, "rev-vdW-DF2": 1.0, "RPBE": 1.0}, "bulk_metal_cohesive_energy_eV": {"r²SCAN+rVV10": 3.74, "PBEsol": 3.81, "rev-vdW-DF2": 3.35, "RPBE": 3.16}, "in_r²SCAN+rVV10": {"surface_cell_ang": [[2.852, 0.0], [1.902, 2.689]], "bulk_metal": "fcc, with a = 3.990 Å", "principal_strains_of_the_layers_percent": {"against its own fcc (111)": [16.8, -4.7], "against bcc (110) at the same volume per atom": [4.0, 4.0]}, "clean_slab": {"work_function_eV": 4.68}, "with 1 layer": {"neighbours_beneath_from_the_first_layer_up": ["2 Nb at 2.79 Å and 1 Nb at 3.06 Å"], "bader_charges_from_the_first_layer_up_e": [-0.08], "Hirshfeld_moments_from_the_first_layer_up_muB": [0.0], "work_function_eV": 4.34, "atoms_ang": ["Nb 0.000 0.000 2.000", "Nb 0.951 1.345 4.329", "Nb 0.000 -0.001 6.648", "Nb 0.950 1.342 8.979", "Nb -0.002 -0.004 11.300", "Nb 0.948 1.339 13.639", "Nb -0.002 -0.009 15.957", "Nb 0.948 1.333 18.277", "Al 2.099 2.535 20.514"]}, "with 2 layers": {"neighbours_beneath_from_the_first_layer_up": ["2 Nb at 2.78 Å and 1 Nb at 3.02 Å", "1 Al at 2.82 Å, 1 Al at 2.83 Å and 1 Al at 2.85 Å"], "bader_charges_from_the_first_layer_up_e": [-0.1, 0.02], "Hirshfeld_moments_from_the_first_layer_up_muB": [0.0, 0.0], "work_function_eV": 4.4, "atoms_ang": ["Nb 0.000 0.000 2.000", "Nb 0.951 1.345 4.329", "Nb 0.000 -0.001 6.650", "Nb 0.950 1.340 8.982", "Nb -0.002 -0.008 11.303", "Nb 0.949 1.332 13.642", "Nb -0.004 -0.015 15.953", "Nb 0.931 1.337 18.291", "Al 1.650 2.845 20.513", "Al 3.051 3.870 22.742"]}, "with 3 layers": {"neighbours_beneath_from_the_first_layer_up": ["1 Nb at 2.75 Å, 1 Nb at 2.76 Å and 1 Nb at 3.05 Å", "1 Al at 2.77 Å and 2 Al at 2.80 Å", "1 Al at 2.76 Å and 2 Al at 2.88 Å"], "bader_charges_from_the_first_layer_up_e": [-0.08, -0.02, 0.03], "Hirshfeld_moments_from_the_first_layer_up_muB": [0.0, 0.0, 0.0], "work_function_eV": 4.23, "atoms_ang": ["Nb 0.000 0.000 2.000", "Nb 0.951 1.345 4.329", "Nb -0.001 0.000 6.650", "Nb 0.950 1.343 8.978", "Nb -0.001 -0.005 11.301", "Nb 0.950 1.335 13.639", "Nb -0.006 -0.013 15.954", "Nb 0.924 1.340 18.291", "Al 1.701 2.807 20.490", "Al 3.157 3.795 22.667", "Al 4.701 4.720 24.912"]}, "with the buried layer": {"top_atoms_ang": ["Nb 0.962 1.353 13.614", "Nb 0.016 0.009 15.940", "Al 0.745 1.510 18.181", "Nb 2.012 2.632 20.366"]}}, "run_times": ["r²SCAN+rVV10 relaxation of a bulk metal in the DFT code, 2 runs (1 atoms): 7 to 10 s each on 8 vCPUs (AMD EPYC).", "r²SCAN+rVV10 relaxation of a clean slab (8 atoms): 112 s on 16 vCPUs (AMD EPYC).", "r²SCAN+rVV10 relaxation of whole layers, with the search for lower states, in the DFT code, 22 runs (9 to 11 atoms): 227 to 1,231 s each on 8 vCPUs (AMD EPYC, AMD EPYC 9755, Intel Xeon).", "r²SCAN+rVV10 relaxation of whole layers from a shifted start, with no symmetry, in the DFT code, 4 runs (9 to 11 atoms): 70 to 149 s each on 8 vCPUs (AMD EPYC).", "PBEsol relaxation of a bulk metal in the DFT code, 2 runs (1 atoms): 5 to 8 s each on 8 vCPUs (AMD EPYC).", "PBEsol relaxation of a clean slab (8 atoms): 14 s on 16 vCPUs (AMD EPYC).", "PBEsol relaxation of whole layers, with the search for lower states, in the DFT code, 4 runs (9 to 11 atoms): 99 to 151 s each on 8 vCPUs (AMD EPYC).", "PBEsol relaxation of whole layers from a shifted start, with no symmetry, in the DFT code, 4 runs (9 to 11 atoms): 42 to 88 s each on 8 vCPUs (AMD EPYC, Intel Xeon).", "rev-vdW-DF2 relaxation of a bulk metal in the DFT code, 2 runs (1 atoms): 6 to 9 s each on 8 vCPUs (AMD EPYC).", "rev-vdW-DF2 relaxation of a clean slab (8 atoms): 19 s on 16 vCPUs (AMD EPYC).", "rev-vdW-DF2 relaxation of whole layers, with the search for lower states, in the DFT code, 4 runs (9 to 11 atoms): 108 to 156 s each on 8 vCPUs (AMD EPYC).", "rev-vdW-DF2 relaxation of whole layers from a shifted start, with no symmetry, in the DFT code, 4 runs (9 to 11 atoms): 68 to 97 s each on 8 vCPUs (AMD EPYC).", "RPBE relaxation of a bulk metal in the DFT code, 2 runs (1 atoms): 6 to 8 s each on 8 vCPUs (AMD EPYC).", "RPBE relaxation of a clean slab (8 atoms): 16 s on 16 vCPUs (AMD EPYC).", "RPBE relaxation of whole layers, with the search for lower states, in the DFT code, 4 runs (9 to 11 atoms): 108 to 205 s each on 8 vCPUs (AMD EPYC).", "RPBE relaxation of whole layers from a shifted start, with no symmetry, in the DFT code, 4 runs (9 to 11 atoms): 45 to 83 s each on 8 vCPUs (AMD EPYC).", "r²SCAN+rVV10 single point of a clean slab, with the search for lower states, in the DFT code (8 atoms): 85 s on 16 vCPUs (AMD EPYC).", "r²SCAN+rVV10 states of a free atom in the DFT code (1 atoms): 222 s on 8 vCPUs (AMD EPYC).", "PBEsol single point of a clean slab, with the search for lower states, in the DFT code (8 atoms): 44 s on 16 vCPUs (AMD EPYC).", "PBEsol states of a free atom in the DFT code (1 atoms): 65 s on 8 vCPUs (AMD EPYC).", "rev-vdW-DF2 single point of a clean slab, with the search for lower states, in the DFT code (8 atoms): 45 s on 16 vCPUs (AMD EPYC).", "rev-vdW-DF2 states of a free atom in the DFT code (1 atoms): 147 s on 8 vCPUs (AMD EPYC).", "RPBE single point of a clean slab, with the search for lower states, in the DFT code (8 atoms): 42 s on 16 vCPUs (AMD EPYC).", "RPBE states of a free atom in the DFT code (1 atoms): 41 s on 8 vCPUs (AMD EPYC)."]}